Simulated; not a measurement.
{"property": "nucleation of a metal on a surface: a small cluster, flat against heaped", "metal": "Ta", "atoms": 3, "substrate": "monolayer h-BN", "series": ["Ta clusters on monolayer h-BN, by the number of atoms", "Clusters of 3 atoms on monolayer h-BN, by the metal", "Clusters of 3 Ta atoms, by the substrate"], "slab": "It's one free-standing layer. Its cell has 50 atoms.", "method": "Plane-wave PAW DFT, with a dipole correction, a 2×2 k-mesh and 0.03 eV of Gaussian smearing, from which the energies are extrapolated to none. r²SCAN+rVV10 (cutoff 510 eV) chose the structures. PBEsol (510 eV) and rev-vdW-DF2 (510 eV) relaxed those again wherever they give a value, with no wider search. Each of these has its own lattice constant. In the DFT code each final energy had a search for lower electronic states with collinear spins, which doesn't try every magnetic order. There is no spin–orbit, zero-point or thermal term, and no vibrations were calculated. The free atom is in each method's lowest state, which needn't be the real atom's.", "search": "The learned potentials PET-MAD-S v1.6.0 and PET-OMat-S v1.0.0 (with D3) and a third one relaxed 370 random, grown and altered starts, and any that split or came within 4.3 Å of its periodic image was dropped. r²SCAN+rVV10 at 450 eV on a 1×1 k-mesh shifted off Γ began to relax 9 of their low structures, and went on with 4, of which 1 had the full settings. A potential also chose some of the relaxations' steps, but every structure here ends on DFT's own forces (at most 0.06 eV/Å, or 0.08 in the other relaxed methods). In PBEsol the lone adatom is a lower one, at another site or spin than the one that is printed, from a separate search for its diffusion in the same cell. The clusters had no such search, so that is left out of the agreement on the binding's sign.", "definitions": "A cluster is heaped if an atom sits on top of others, or stands over 1.2 Å above one and clearly further from the slab, so an upright one counts. Any other is called flat, and can be tilted, puckered or even three-dimensional. Either may be a saddle. One under which a bond of the slab has parted counts apart, as reacted. Reactions, alloying and defects weren't searched for. But for their difference, the energies are of the lower of flat and heaped, and a positive binding is a gain.", "known_errors": "This method missed our own marks against measurements. In r²SCAN+rVV10, dimers' binding on metals had a median error of 47% (0.09 eV; always guessing the measured median gives 34%), too strong in 6 of 14, with the right sign in 10 of 11 changes over 0.1 eV. Lone atoms' binding, nearly all on metals, had a median error of 26% (0.53 eV; always guessing the measured median gives 15%), too strong in 21 of 26, with the right sign in 48 of 62 changes over 0.1 eV. Whether the flat cluster of six is the lower gave the observed wetting in 50 of 59 pairs, and wrongly said 'wets' in 9 and 'does not wet' in 0, while guessing that metals alone are wetted gets 50. No nitride, silica or passivated face was among these. A search of twice the effort from another seed, on 25 random pairs of this sort, ended over 0.1 eV lower for 8 of 129 structures and as much higher for 1 (by at most 1.2 eV, or 11% of that one's binding against free atoms). It found 6 forms that the first hadn't, and missed 3. With a denser mesh (and a metal one layer thicker) or a wider sheet, the binding per atom of 12 clusters of four against free atoms moved by at most 0.09 eV (2%). Heaped less flat moved by at most 0.11 eV (10% of its mean size), but for one case whose new search missed the lowest heap, by 2.0 eV.", "energies_eV": {"binding per atom, against lone adatoms": {"r²SCAN+rVV10": 3.48, "PBEsol": 4.01, "rev-vdW-DF2": 3.87}, "binding of the last atom, against a lone adatom": {"r²SCAN+rVV10": 6.24, "PBEsol": 7.2, "rev-vdW-DF2": 6.8}, "energy per atom over the bulk metal": {"r²SCAN+rVV10": 4.02, "PBEsol": 3.79, "rev-vdW-DF2": 3.69}, "binding per atom, against free atoms": {"r²SCAN+rVV10": 4.28, "PBEsol": 5.14, "rev-vdW-DF2": 4.56}}, "agreement_on_the_sign": {"binding per atom, against lone adatoms": "all 2 methods agree"}, "forms_not_found": {"heaped": "Of the heaped structures that r²SCAN+rVV10 followed, 3 became flat."}, "structures_in_r²SCAN+rVV10": {"surface_cell_ang": [[12.5, 0.0], [6.25, 10.82]], "flat": {"shape": "planar", "raised_atoms": 0, "distances_between_neighbours_ang": [2.43, 2.43, 2.43], "each_atom's_nearest_in_the_slab_ang": ["N 2.23, B 2.48, B 2.48", "N 2.23, B 2.48, B 2.48", "N 2.23, B 2.48, B 2.48"], "heights_over_the_clean_slab's_highest_atom_but_H_ang": [2.45, 2.45, 2.45], "largest_move_of_a_slab_atom_but_H_ang": 0.44, "bader_charge_e": 1.17, "atoms'_Hirshfeld_moments_muB": [0.3, 0.3, 0.3], "moment_of_the_cell_muB": 1.0, "highest_filled_and_lowest_empty_level_on_the_mesh_from_the_vacuum_eV": [-3.4, -2.8], "binding_within_the_cluster_lifted_off_and_frozen_eV": 9.31, "binding_of_that_frozen_cluster_to_the_slab_eV": 3.52, "distance_to_its_periodic_image_ang": 10.1, "atoms_from_its_middle_ang": ["Ta 0.00 1.40 0.00", "Ta 1.22 -0.70 0.00", "Ta -1.22 -0.70 0.00"], "nearest_slab_atoms_ang": ["N -1.28 -0.74 -2.22", "N 1.28 -0.74 -2.23", "N 0.00 1.47 -2.23", "B 1.27 0.73 -2.02", "B -1.28 0.73 -2.02", "B 0.00 -1.48 -2.02", "B -2.52 -1.46 -2.41", "B 0.00 2.90 -2.41", "B 2.52 -1.46 -2.41"]}}, "lone_adatom": {"binding_against_the_free_atom_eV": {"r²SCAN+rVV10": 0.8, "PBEsol": 1.12, "rev-vdW-DF2": 0.69}, "in_r²SCAN+rVV10": {"each_atom's_nearest_in_the_slab_ang": ["N 2.29"], "heights_over_the_clean_slab's_highest_atom_but_H_ang": [2.35], "largest_move_of_a_slab_atom_but_H_ang": 0.08, "bader_charge_e": 0.27, "atoms'_Hirshfeld_moments_muB": [4.2], "moment_of_the_cell_muB": 5.0, "highest_filled_and_lowest_empty_level_on_the_mesh_from_the_vacuum_eV": [-3.36, -2.11]}}, "free_atom's_unpaired_electrons": {"r²SCAN+rVV10": 3.0, "PBEsol": 3.0, "rev-vdW-DF2": 3.0, "HSE06+D3(BJ)": 3.0}, "bulk_metal_cohesive_energy_eV": {"r²SCAN+rVV10": 8.3, "PBEsol": 8.93, "rev-vdW-DF2": 8.26}, "clean_slab_in_r²SCAN+rVV10": {"band_edges_from_the_vacuum_on_a_3x3_mesh_through_Gamma_eV": [-6.04, -0.84]}, "other_runs": "Those of the lone adatom, the clean slab and the other references are in this pair's record of two atoms, and each smaller cluster's in its own.", "run_times": ["relaxations with a learned potential, and not DFT, 3 runs (53 atoms): 1 to 13 s each on one shared H100.", "search for a cluster's structures on the learned potential PET-MAD-S v1.6.0 (53 atoms): 260 s on 8 vCPUs (AMD EPYC).", "search for a cluster's structures on the learned potential PET-OMat-S v1.0.0 (53 atoms): 351 s on 8 vCPUs (AMD EPYC).", "r²SCAN+rVV10 points of a first look at a cluster, in the DFT code, 2 runs (53 atoms): 110 to 117 s each on 8 vCPUs (AMD EPYC).", "r²SCAN+rVV10 points of a first look at a cluster (first steps chosen on PET-MAD-S v1.6.0, corrected to them), in the DFT code, 2 runs (53 atoms): 113 to 119 s each on 8 vCPUs (AMD EPYC).", "r²SCAN+rVV10 points of a first look at a cluster (first steps chosen on PET-OMat-S v1.0.0, corrected to them), in the DFT code, 5 runs (53 atoms): 145 to 420 s each on 8 vCPUs (AMD EPYC, Intel Xeon).", "r²SCAN+rVV10 points that relax a cluster (first steps chosen on PET-MAD-S v1.6.0, corrected to them), in the DFT code (53 atoms): 81 s on 8 vCPUs (Intel Xeon).", "r²SCAN+rVV10 points that relax a cluster, in the DFT code (53 atoms): 101 s on 8 vCPUs (Intel Xeon).", "r²SCAN+rVV10 points that relax a cluster (first steps chosen on PET-OMat-S v1.0.0, corrected to them), in the DFT code, 2 runs (53 atoms): 449 to 773 s each on 8 vCPUs (AMD EPYC, Intel Xeon).", "r²SCAN+rVV10 points that relax a cluster, with the search for lower states (first steps chosen on PET-MAD-S v1.6.0, corrected to them), in the DFT code (53 atoms): 457 s on 16 vCPUs (Intel Xeon).", "PBEsol points that relax a cluster, with the search for lower states (first steps chosen on PET-MAD-S v1.6.0, corrected to them), in the DFT code (53 atoms): 142 s on 16 vCPUs (Intel Xeon).", "rev-vdW-DF2 points that relax a cluster, with the search for lower states (first steps chosen on PET-MAD-S v1.6.0, corrected to them), in the DFT code (53 atoms): 151 s on 16 vCPUs (Intel Xeon 6975P-C).", "r²SCAN+rVV10 single points of a cluster lifted off its slab, with the search for lower states, in the DFT code (3 atoms): 555 s on 8 vCPUs (Intel Xeon)."]}